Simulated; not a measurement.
{"solid": "AlCl3", "about": "A crystal that was tested as a rival to conductors in their atomic layer deposition. It may be unstable, or no solid at these temperatures. It was relaxed from a database's structure, with no shaking. No other forms were searched, so this needn't be the lowest or the usual one.", "method": "Plane-wave PAW DFT, with no Hubbard U or spin–orbit coupling. rev-vdW-DF2 made the structures, and the other functionals are single points on those. Each energy had a search for lower electronic states, and is extrapolated to no smearing. optB88-vdW is close kin to rev-vdW-DF2, so their agreement shows little, and RPBE has no dispersion, which leaves layered and molecular crystals strained or unbound. Every functional's thermal terms come from rev-vdW-DF2's harmonic phonons (by phonopy), at a fixed volume, with no electronic, magnetic or configurational entropy. Melting, sublimation and other changes of phase are ignored.", "lab_check": "This sort of solid hasn't been checked against measurements here.", "formation_in_eV_an_atom": {"from": "solid Al and Cl₂ as an ideal gas at 1 bar", "static_energy": {"rev-vdW-DF2": -1.711, "r²SCAN+rVV10": -1.856, "optB88-vdW": -1.801, "RPBE": -1.425}, "agreement_on_that": "The methods agree on the sign, and range over 0.43 eV an atom, or 25% of their mean.", "enthalpy_at_298_K": {"rev-vdW-DF2": -1.694, "r²SCAN+rVV10": -1.839, "optB88-vdW": -1.784, "RPBE": -1.409}, "free_energy_at_200_°C": {"rev-vdW-DF2": -1.388, "r²SCAN+rVV10": -1.532, "optB88-vdW": -1.477, "RPBE": -1.102}, "free_energy_at_300_°C": {"rev-vdW-DF2": -1.325, "r²SCAN+rVV10": -1.47, "optB88-vdW": -1.414, "RPBE": -1.039}, "free_energy_at_400_°C": {"rev-vdW-DF2": -1.263, "r²SCAN+rVV10": -1.408, "optB88-vdW": -1.353, "RPBE": -0.977}}, "in_rev-vdW-DF2": {"space_group": "C2/m (12)", "volume_in_Å³_an_atom": 22.44, "shortest_distances_in_Å": {"Al–Cl": 2.336, "Cl–Cl": 3.161}, "structure": {"cell": {"a_Å": 5.954, "b_Å": 5.954, "c_Å": 6.161, "alpha": 99.072, "beta": 99.072, "gamma": 119.968}, "fractional_positions": "Al 0.8335 0.1665 0.0000; Al 0.1665 0.8335 0.0000; Cl 0.7833 0.7833 0.7705; Cl 0.2167 0.2167 0.2295; Cl 0.5740 0.9304 0.2273; Cl 0.0696 0.4260 0.7727; Cl 0.4260 0.0696 0.7727; Cl 0.9304 0.5740 0.2273"}, "phonons": {"atoms_in_the_supercell": 32, "highest_in_cm⁻¹_with_no_LO–TO_splitting": 437, "zero_point_energy_in_eV_an_atom": 0.041, "entropy_at_298_K_in_J/K_a_mole_of_formula_units": 111.4}}, "Kohn–Sham_gap_in_eV_on_the_k-mesh,_which_can_miss_the_band_edges_or_a_crossing": {"rev-vdW-DF2": 5.06, "r²SCAN+rVV10": 5.76, "optB88-vdW": 5.1, "RPBE": 5.28}, "run_times": ["rev-vdW-DF2 relaxation of a crystal (8 atoms): 9 s on 16 vCPUs (AMD EPYC).", "rev-vdW-DF2 single point, with a search for lower electronic states (8 atoms): 8 s on 16 vCPUs (AMD EPYC).", "r²SCAN+rVV10 single point, with a search for lower electronic states (8 atoms): 10 s on 16 vCPUs (AMD EPYC).", "optB88-vdW single point, with a search for lower electronic states (8 atoms): 8 s on 16 vCPUs (AMD EPYC).", "RPBE single point, with a search for lower electronic states (8 atoms): 7 s on 16 vCPUs (AMD EPYC).", "rev-vdW-DF2 forces for phonopy's finite displacements, in the DFT code (32 atoms): 33 s on 16 vCPUs (AMD EPYC)."]}